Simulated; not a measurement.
{"property": "nucleation of a metal on a surface: a small cluster, flat against heaped", "metal": "Au", "atoms": 3, "substrate": "α-cristobalite SiO₂(101) with 2.4 OSiMe₃ and 2.4 OH per nm²", "series": ["Au clusters on α-cristobalite SiO₂(101) with 2.4 OSiMe₃ and 2.4 OH per nm², by the number of atoms", "Clusters of 3 atoms on α-cristobalite SiO₂(101) with 2.4 OSiMe₃ and 2.4 OH per nm², by the metal", "Clusters of 3 Au atoms, by the substrate"], "slab": "The slab was cut from the bulk crystal, with two sheets of tetrahedra. Its lowest layers are held at the bulk's places, and their cut bonds are capped with H. Its top was annealed with the learned potential PET-MAD-S 1.6, and r²SCAN+rVV10 then chose among several forms. SiMe₃ took the place of H in half of the silanols. Its cell has 160 atoms. The groups are crowded, and this is one of several ways to place them.", "method": "Plane-wave PAW DFT, with a dipole correction, a 2×2 k-mesh and 0.03 eV of Gaussian smearing, from which the energies are extrapolated to none. r²SCAN+rVV10 (cutoff 570 eV) chose the structures. PBEsol (510 eV) and rev-vdW-DF2 (510 eV) relaxed those again wherever they give a value, with no wider search. All are on r²SCAN+rVV10's lattice. In the DFT code each final energy had a search for lower electronic states with collinear spins, which doesn't try every magnetic order. There is no spin–orbit, zero-point or thermal term, and no vibrations were calculated. The free atom is in each method's lowest state, which needn't be the real atom's.", "search": "The learned potentials PET-MAD-S v1.6.0 and PET-OMat-S v1.0.0 (with D3) and a third one relaxed 454 random, grown and altered starts, some of them as deep as the lone adatom, and any that split or came within 4.3 Å of its periodic image was dropped. r²SCAN+rVV10 at 450 eV on a 1×1 k-mesh shifted off Γ began to relax 36 of their low structures, and went on with 16, of which 5 had the full settings. A potential also chose some of the relaxations' steps, but every structure here ends on DFT's own forces (at most 0.06 eV/Å, or 0.08 in the other relaxed methods). PBEsol's values for the flat cluster of 3 are from another structure, which another search had chosen, and which is 0.12 eV lower in that method.", "definitions": "A cluster is heaped if an atom sits on top of others, or stands over 1.2 Å above one and clearly further from the slab, so an upright one counts. Any other is called flat, and can be tilted, puckered or even three-dimensional. Either may be a saddle. One under which a bond of the slab has parted counts apart, as reacted. Reactions, alloying and defects weren't searched for. But for their difference, the energies are of the lower of flat and heaped, and a positive binding is a gain.", "known_errors": "This method missed our own marks against measurements. In r²SCAN+rVV10, dimers' binding on metals had a median error of 47% (0.09 eV; always guessing the measured median gives 34%), too strong in 6 of 14, with the right sign in 10 of 11 changes over 0.1 eV. Lone atoms' binding, nearly all on metals, had a median error of 26% (0.53 eV; always guessing the measured median gives 15%), too strong in 21 of 26, with the right sign in 48 of 62 changes over 0.1 eV. Whether the flat cluster of six is the lower gave the observed wetting in 50 of 59 pairs, and wrongly said 'wets' in 9 and 'does not wet' in 0, while guessing that metals alone are wetted gets 50. No nitride, silica or passivated face was among these. A search of twice the effort from another seed, on 25 random pairs of this sort, ended over 0.1 eV lower for 8 of 129 structures and as much higher for 1 (by at most 1.2 eV, or 11% of that one's binding against free atoms). It found 6 forms that the first hadn't, and missed 3. With a denser mesh (and a metal one layer thicker) or a wider sheet, the binding per atom of 12 clusters of four against free atoms moved by at most 0.09 eV (2%). Heaped less flat moved by at most 0.11 eV (10% of its mean size), but for one case whose new search missed the lowest heap, by 2.0 eV.", "doubts": ["Some of these results are doubtful; see the notes after them."], "note": "Its flat form's atoms differ in height by 0.8 Å, so that form isn't a level layer.", "energies_eV": {"heaped less flat, for the whole cluster (positive if flat is lower)": {"r²SCAN+rVV10": -0.18, "PBEsol": -0.12, "rev-vdW-DF2": -0.18}, "binding per atom, against lone adatoms": {"r²SCAN+rVV10": 1.24, "PBEsol": 1.4, "rev-vdW-DF2": 1.18}, "binding of the last atom, against a lone adatom": {"r²SCAN+rVV10": 0.83, "PBEsol": 0.91, "rev-vdW-DF2": 0.78}, "energy per atom over the bulk metal": {"r²SCAN+rVV10": 1.89, "PBEsol": 1.91, "rev-vdW-DF2": 1.74}, "binding per atom, against free atoms": {"r²SCAN+rVV10": 1.93, "PBEsol": 1.82, "rev-vdW-DF2": 1.63}}, "agreement_on_the_sign": {"heaped less flat, for the whole cluster (positive if flat is lower)": "all 3 methods agree", "binding per atom, against lone adatoms": "all 3 methods agree"}, "structures_in_r²SCAN+rVV10": {"surface_cell_ang": [[12.86, 0.0], [-2.05, 12.69]], "flat": {"shape": "planar", "raised_atoms": 0, "distances_between_neighbours_ang": [2.52, 2.59], "each_atom's_nearest_in_the_slab_ang": ["H 2.24, O 2.25", "H 2.37, H 2.71", "H 2.44, H 2.51, H 2.53"], "heights_over_the_clean_slab's_highest_atom_but_H_ang": [-1.98, -1.45, -2.27], "largest_move_of_a_slab_atom_but_H_ang": 2.63, "bader_charge_e": -0.01, "atoms'_Hirshfeld_moments_muB": [0.2, 0.3, 0.4], "moment_of_the_cell_muB": 1.0, "highest_filled_and_lowest_empty_level_on_the_mesh_from_the_vacuum_eV": [-4.97, -4.43], "binding_within_the_cluster_lifted_off_and_frozen_eV": 3.95, "binding_of_that_frozen_cluster_to_the_slab_eV": 1.65, "distance_to_its_periodic_image_ang": 8.5, "atoms_from_its_middle_ang": ["Au 0.44 2.26 -0.08", "Au -0.61 0.03 0.45", "Au 0.18 -2.29 -0.37"], "nearest_slab_atoms_ang": ["H -1.63 2.79 -0.79", "O 1.71 3.98 -0.77", "H 1.35 -0.10 -0.86", "H 0.66 -3.88 1.42", "H -1.64 -2.31 1.37", "H 3.03 1.92 -0.16", "H -3.24 0.12 -0.32", "H 2.66 1.40 1.49", "H -1.17 4.55 0.76", "O 1.96 0.12 -1.59", "H 3.13 -1.61 -0.12", "H 0.54 4.54 2.08", "O -2.28 3.09 -1.45", "H 2.02 3.62 2.34", "O 1.51 -4.38 -2.40", "C 3.47 1.66 0.80", "H -2.62 -1.42 2.54", "O 0.21 -0.98 -3.41", "O -2.22 -1.31 -2.48", "Si 1.88 4.20 -2.40", "C -2.63 -2.26 1.84", "C 1.63 4.59 2.04"]}, "heaped": {"shape": "planar", "raised_atoms": 1, "distances_between_neighbours_ang": [2.52, 2.68, 2.71], "each_atom's_nearest_in_the_slab_ang": ["O 2.25, H 2.40", "H 2.01, C 2.59", "H 2.64, H 2.93"], "heights_over_the_clean_slab's_highest_atom_but_H_ang": [-1.89, -1.18, -0.04], "largest_move_of_a_slab_atom_but_H_ang": 0.95, "bader_charge_e": -0.07, "atoms'_Hirshfeld_moments_muB": [0.1, 0.1, 0.5], "moment_of_the_cell_muB": 1.0, "highest_filled_and_lowest_empty_level_on_the_mesh_from_the_vacuum_eV": [-4.2, -3.35], "binding_within_the_cluster_lifted_off_and_frozen_eV": 3.98, "binding_of_that_frozen_cluster_to_the_slab_eV": 1.8, "distance_to_its_periodic_image_ang": 10.5, "atoms_from_its_middle_ang": ["Au 1.05 0.64 -0.85", "Au -0.13 -1.47 -0.14", "Au -0.92 0.82 1.00"], "nearest_slab_atoms_ang": ["H -0.73 -3.38 -0.25", "O 2.46 2.22 -1.62", "H -1.52 -2.75 1.29", "H 1.81 -1.43 -1.80", "C -1.51 -3.55 0.54", "H -1.00 3.46 0.82", "H 3.63 0.03 -0.98", "H 1.40 2.59 1.27", "H -2.75 -1.47 -1.47", "O -1.43 1.43 -2.36", "H 3.42 -0.39 0.72", "O 2.53 -1.92 -2.25", "H 2.97 1.84 1.53", "C 2.48 2.76 1.22", "C 4.17 -0.15 -0.05", "H -3.44 -1.18 0.11", "Si 2.59 2.44 -3.24", "Si 3.06 3.33 -0.45", "H -1.18 -4.46 1.04"]}}, "lone_adatom": {"binding_against_the_free_atom_eV": {"r²SCAN+rVV10": 0.68, "PBEsol": 0.42, "rev-vdW-DF2": 0.46}, "in_r²SCAN+rVV10": {"each_atom's_nearest_in_the_slab_ang": ["H 2.34, O 2.53"], "heights_over_the_clean_slab's_highest_atom_but_H_ang": [-1.78], "largest_move_of_a_slab_atom_but_H_ang": 0.55, "bader_charge_e": 0.01, "atoms'_Hirshfeld_moments_muB": [0.7], "moment_of_the_cell_muB": 1.0, "highest_filled_and_lowest_empty_level_on_the_mesh_from_the_vacuum_eV": [-5.14, -3.98]}}, "free_atom's_unpaired_electrons": {"r²SCAN+rVV10": 1.0, "PBEsol": 1.0, "rev-vdW-DF2": 1.0, "HSE06+D3(BJ)": 1.0}, "bulk_metal_cohesive_energy_eV": {"r²SCAN+rVV10": 3.82, "PBEsol": 3.73, "rev-vdW-DF2": 3.37}, "clean_slab_in_r²SCAN+rVV10": {"band_edges_from_the_vacuum_on_a_2x2_mesh_through_Gamma_eV": [-6.86, -0.93]}, "other_runs": "Those of the lone adatom, the clean slab and the other references are in this pair's record of two atoms, and each smaller cluster's in its own.", "notes_on_the_results": {"doubts": ["Under the lone adatom, a slab atom over 4.5 Å away moved by 0.4 Å, so its energy may include a change of the surface itself.", "The lone adatom lies 1.8 Å below the slab's highest atom but H, and so in the surface or a hollow of it.", "Under the flat cluster of 2, a slab atom over 4.5 Å away moved by 0.7 Å, so its energy may include a change of the surface itself.", "An atom of the flat cluster of 2 lies 1.9 Å below the slab's highest atom but H, and so in the surface or a hollow of it.", "Under the heaped cluster of 2, a slab atom over 4.5 Å away moved by 1.1 Å, so its energy may include a change of the surface itself.", "An atom of the heaped cluster of 2 lies 1.9 Å below the slab's highest atom but H, and so in the surface or a hollow of it.", "Under the flat cluster, a slab atom over 4.5 Å away moved by 2.6 Å, so its energy may include a change of the surface itself.", "An atom of the flat cluster lies 2.3 Å below the slab's highest atom but H, and so in the surface or a hollow of it.", "Under the heaped cluster, a slab atom over 4.5 Å away moved by 0.8 Å, so its energy may include a change of the surface itself.", "An atom of the heaped cluster lies 1.9 Å below the slab's highest atom but H, and so in the surface or a hollow of it.", "The flat cluster lies down in the surface or beneath it, and the heaped one higher, so heaped less flat compares two places, and isn't a preference of shape."]}, "run_times": ["relaxations with a learned potential, and not DFT, 4 runs (163 atoms): 1 to 20 s each on one shared H100.", "search for a cluster's structures on the learned potential PET-MAD-S v1.6.0 (163 atoms): 1,242 s on 8 vCPUs (AMD EPYC).", "search for a cluster's structures on the learned potential PET-OMat-S v1.0.0 (163 atoms): 1,631 s on 8 vCPUs (AMD EPYC).", "r²SCAN+rVV10 points of a first look at a cluster, in the DFT code, 7 runs (163 atoms): 12 to 17 s each on one H100.", "r²SCAN+rVV10 points of a first look at a cluster (first steps chosen on PET-OMat-S v1.0.0, corrected to them), in the DFT code, 17 runs (163 atoms): 19 to 40 s each on one H100.", "r²SCAN+rVV10 points of a first look at a cluster (first steps chosen on PET-MAD-S v1.6.0, corrected to them), in the DFT code, 12 runs (163 atoms): 20 to 35 s each on one H100.", "r²SCAN+rVV10 points that relax a cluster, in the DFT code, 5 runs (163 atoms): 14 to 17 s each on one H100.", "r²SCAN+rVV10 points that relax a cluster (first steps chosen on PET-MAD-S v1.6.0, corrected to them), in the DFT code, 5 runs (163 atoms): 18 to 35 s each on one H100.", "r²SCAN+rVV10 points that relax a cluster, with the search for lower states (first steps chosen on PET-MAD-S v1.6.0, corrected to them), in the DFT code, 2 runs (163 atoms): 41 to 42 s each on one H100.", "r²SCAN+rVV10 points that relax a cluster, with the search for lower states, in the DFT code, 3 runs (163 atoms): 24 to 40 s each on one H100.", "search for a cluster's structures at the lone adatom's depth, on the learned potential PET-MAD-S v1.6.0, 3 runs (163 atoms): 307 to 571 s each on 16 vCPUs (AMD EPYC, Intel Xeon).", "search for a cluster's structures at the lone adatom's depth, on the learned potential PET-OMat-S v1.0.0, 3 runs (163 atoms): 295 to 471 s each on 16 vCPUs (AMD EPYC, Intel Xeon).", "r²SCAN+rVV10 points that relax a cluster (first steps chosen on PET-OMat-S v1.0.0, corrected to them), in the DFT code, 6 runs (163 atoms): 31 to 60 s each on one H100.", "PBEsol points that relax a cluster, with the search for lower states (first steps chosen on PET-MAD-S v1.6.0, corrected to them), in the DFT code (163 atoms): 71 s on one H100.", "rev-vdW-DF2 points that relax a cluster, with the search for lower states (first steps chosen on PET-MAD-S v1.6.0, corrected to them), in the DFT code (163 atoms): 42 s on one H100.", "r²SCAN+rVV10 single points of a cluster lifted off its slab, with the search for lower states, in the DFT code, 2 runs (3 atoms): 11 to 12 s each on one H100.", "PBEsol points that relax a cluster, with the search for lower states, in the DFT code (163 atoms): 48 s on one H100.", "rev-vdW-DF2 points that relax a cluster, with the search for lower states, in the DFT code (163 atoms): 32 s on one H100."]}